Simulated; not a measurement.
{"formula": "TiNb5Mn6", "space_group": "Immm", "property": "Bader charges", "method": {"name": "r²SCAN, with Bader's analysis of the density", "program": "our DFT code", "known_error": "In our tests on over 100 crystals, our DFT code's and VASP's mean charges of an element differed by 0.01 e in the median, and by about 0.3 e at most, in perchlorates, where our DFT code's match a calculation with all the electrons."}, "notes": ["A Bader charge is not an oxidation state: in a salt it's usually smaller, and in an alloy it also counts how the atoms share the space.", "Our own script averages the atoms' charges, and gives any maximum of the density on a bond between two like atoms of a non-metal or metalloid to those atoms.", "Electrons between the atoms, as in an electride, count as an atom's unless the density has a maximum there."], "values": {"mean_charges_e": {"Ti": 1.27, "Nb": 0.69, "Mn": -0.79}, "mean_basin_volumes_Å3": {"Ti": 9.8, "Nb": 14.3, "Mn": 14.5}}, "structure": {"cell": {"a": 4.294, "b": 6.072, "c": 12.882}, "sites": [["Ti", "2a", 0, 0, 0], ["Nb", "2d", 0.5, 0, 0.5], ["Nb", "4i", 0, 0, 0.3329], ["Nb", "4j", 0.5, 0, 0.1641], ["Mn", "4h", 0, 0.2501, 0.5], ["Mn", "8l", 0, 0.2499, 0.1666]], "relaxed_in": "r²SCAN", "starting_structure": "a guess, made by putting other elements into another crystal's structure, and relaxing or resizing it with learned potentials"}, "ground_state": {"method": "r²SCAN", "program": "our DFT code", "energy_above_hull_meV_per_atom": 45, "magnetic_order": "none"}, "run_times": {"this_property": ["Our DFT code, r²SCAN single point with Bader charges (12 atoms, 540 k-points): 51 s on 4 vCPUs (AMD EPYC)."]}}